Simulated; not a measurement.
{"formula": "RaCaOsO6", "space_group": "P312", "property": "effective masses", "method": {"name": "r²SCAN without spin–orbit coupling or phonons, as the bare bands' conductivity masses, averaged over each edge's carriers at 300 K", "program": "The DFT code and BoltzTraP2 26.3.1", "known_error": "We have no test on the edges of a gap that may lie between d levels, whose masses depend strongly on the functional."}, "notes": ["A carrier's mass is the harmonic mean over directions.", "The distance to the next band is the least at one k-point, among the states within 0.1 eV of the edge.", "A density-of-states mass gives the effective density of states at 300 K, and can lie under the conductivity mass where a band isn't parabolic.", "Spin–orbit coupling on its heavy atoms can change the masses markedly.", "The remaining notes are on the crystal's structure and ground state.", "Nearly all the compounds of Ra from which the hull is built are copies of like elements' compounds, so a missing competing phase is likelier than usual.", "The gap in r²SCAN is typically 20 to 30% too narrow, by our tests."], "structure": {"cell": {"a": 5.647, "c": 5.593}, "sites": [["Ra", "1a", 0, 0, 0], ["Ca", "1d", "1/3", "2/3", 0.5], ["Os", "1f", "2/3", "1/3", 0.5], ["O", "6l", 0.4094, 0.0572, 0.6914]], "relaxed_in": "r²SCAN", "starting_structure": "a guess, made by putting other elements into another crystal's structure, with its cell estimated from like compounds, by learned potentials and a fit to DFT's volumes"}, "values": {"electron_mass_mₑ": 1.6, "electron_masses_by_direction_mₑ": {"in the ab plane": 1.8, "along c": 1.3}, "electron_density_of_states_mass_mₑ": 1.5, "effective_density_of_conduction_states_at_300_K_per_cm3": 4.5e+19, "conduction_bottom_at": "Γ", "distance_to_the_next_conduction_band_eV": 0.29, "hole_mass_mₑ": 2.0, "hole_masses_by_direction_mₑ": {"in the ab plane": 2.0, "along c": 2.0}, "hole_density_of_states_mass_mₑ": 1.8, "effective_density_of_valence_states_at_300_K_per_cm3": 5.9e+19, "valence_top_at": "Γ", "distance_to_the_next_valence_band_eV": 0.14}, "ground_state": {"method": "r²SCAN", "program": "dft", "energy_above_hull_meV_per_atom": 20, "magnetic_order": "none"}, "run_times": {"this_property": ["r²SCAN single point with band energies, 2 runs (9 atoms, 4×4×4 k-mesh): 27 s (bands at 65 k-points) and 32 s (bands at 84 k-points) on 4 vCPUs (Intel Xeon).", "r²SCAN single point with band energies, 2 runs (9 atoms, 4×4×4 k-mesh, bands at 320 k-points): 19 to 33 s each on 16 vCPUs (Intel Xeon).", "BoltzTraP2, band interpolation and Boltzmann transport (9 atoms, 6 bands, 125 irreducible k-points): 6 s on 4 vCPUs (AMD EPYC).", "Together these used 18 vCPU-minutes."]}}